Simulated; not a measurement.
{"formula": "CrNb2Se6", "space_group": "P-1", "property": "orbital make-up of the electronic states", "method": {"name": "r²SCAN+rVV10, with Löwdin's projections of the states", "program": "our DFT code", "known_error": "In our tests on 61 crystals, our DFT code and VASP agreed within 0.05 eV on a centre and 1 point on a share nine times in ten, but another choice of orbitals often changes a share by 10 to 60% of itself, and typically moves a centre by 0.1 eV, or by 0.3 for an early metal's d and 0.7 for a metal's p."}, "notes": ["Our DFT code projects the states on free atoms' orbitals, made orthogonal by Löwdin's method, and our own script averages over energy, so counts and shares are approximate.", "A shell's centre is the mean energy of the middle 80% of its filled states, over all its element's atoms, and its marks are the means around their 10% and 90% points. Its count includes its share of the bonds, so a formally empty shell has one too.", "Energies are from the Fermi level, and states are counted down to −17 eV. A shell may have gaps between its marks, so its centre is a mean and needn't be a level. Weight in a distant band can pull a mark far out, and the centre too.", "Densities of states are of both spins, and are converged to about 5%, except beside narrow peaks and in dips. Those at the Fermi level are averaged over about 0.1 eV, so beside a steep edge they take in its tail.", "The rest of the states lies in shells that aren't named, such as most elements' outer s, or in no orbital, as between the atoms. Most metals' empty p shells aren't projected on, so their neighbours' counts and shares take in part of that weight.", "These states are calculated without spin–orbit coupling, which would split Se 4p.", "The remaining notes are on the crystal's structure and ground state.", "Without a U, r²SCAN+rVV10 can turn an insulating sulfide or selenide with moments into a metal, as r²SCAN did GaV₄S₈ in our tests, though most such metals had no gap in HSE06 either.", "r²SCAN+rVV10 can give a metal moments that are too large, or that the real one lacks, and can choose the wrong order."], "caution": "The crystal's structure or ground state is in some doubt; see the notes after the results.", "values": {"filled_shells": {"Cr 3d": {"electrons_per_atom": 4.8, "centre_eV": -2.48, "lower_mark_eV": -5.1, "upper_mark_eV": -1.1}, "Nb 4d": {"electrons_per_atom": 4.0, "centre_eV": null, "lower_mark_eV": null, "upper_mark_eV": -0.9}, "Se 4p": {"electrons_per_atom": 4.4, "centre_eV": -3.23, "lower_mark_eV": -5.1, "upper_mark_eV": -1.3}}, "states_at_the_fermi_level_per_eV_per_atom": 0.17, "mean_states_per_eV_per_atom_in_ranges_from_the_fermi_level": {"−1.5 to 0 eV": 0.44, "−0.3 to 0 eV": 0.18, "0 to 0.3 eV": 0.23, "0 to 1.5 eV": 0.58}, "shares_at_the_fermi_level_percent": {"Nb 4d": 62, "Se 4p": 31, "Cr 3d": 4, "the rest": 4}, "states_at_the_fermi_level_per_eV_per_atom_of_its_element": {"Cr 3d": 0.055, "Nb 4d": 0.48, "Se 4p": 0.08}}, "structure": {"cell": {"a": 7.051, "b": 7.553, "c": 8.291, "alpha": 108.38, "beta": 101.98, "gamma": 90.23}, "sites": [["Cr", "2i", 0.2467, 0.4962, 0.4964], ["Nb", "2i", 0.0784, 0.8085, 0.8063], ["Nb", "2i", 0.4116, 0.1461, 0.1579], ["Se", "2i", 0.0009, 0.7464, 0.4907], ["Se", "2i", 0.1615, 0.9147, 0.1637], ["Se", "2i", 0.1688, 0.4173, 0.1686], ["Se", "2i", 0.3299, 0.0897, 0.8285], ["Se", "2i", 0.3346, 0.5788, 0.8237], ["Se", "2i", 0.4982, 0.7308, 0.4987]], "relaxed_in": "r²SCAN+rVV10", "starting_structure": "a guess, made by putting other elements into a known structure and scaling its cell"}, "ground_state": {"method": "r²SCAN+rVV10", "program": "our DFT code", "energy_above_hull_meV_per_atom": 39, "magnetic_order": "antiferromagnetic"}, "notes_on_the_results": {"notes": ["Part of Nb 4d lies far down, among the s bands, which pull its lower mark down to −8.7 eV, and can pull its centre too, which comes out at −3.45 eV, so neither is given as a value.", "Within 1.5 eV of the Fermi level the density of states, per eV and atom and averaged over about 0.1 eV, is highest (0.87) at +1.45 eV. Within 1.5 eV of the Fermi level it is lowest (0.14) at −0.10 eV.", "The remaining notes are on the crystal's structure and ground state.", "The crystal's relaxation began in space group C2/m with 9 atoms in the primitive cell, and didn't keep that symmetry.", "Against the structure on which the magnetic orders were first compared, the lowest one's relaxation strains the crystal by up to 1.0% and shifts atoms by up to 0.23 Å."]}, "run_times": {"this_property": ["Our DFT code, r²SCAN+rVV10 single point with density of states (36 atoms, 80 k-points, 448-point k-mesh for the density of states, spin-polarised): 13 min on 16 vCPUs (AMD EPYC)."]}}